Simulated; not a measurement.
{"reaction": "Mo(EtCp)2 + Si2H6 → Mo(EtCp)2(SiH3)2", "what": "Oxidative addition in the gas: the metal inserts into the Si–SiH3 bond of Si2H6.", "abbreviations": {"EtCp": "ethylcyclopentadienyl, C7H9"}, "about": "One reaction of two uncharged molecules in the gas. The first is a precursor for atomic layer or chemical vapour deposition, a fragment of one or the product of its earlier exchanges, and the other a co-reactant, etchant, by-product or radical that it may meet. Such reactions run where doses overlap, and are only analogues of those on a surface. The reaction was listed by rule, so the same pair may react faster in another way, and its molecules may never have been made. Each is taken as a monomer, though some, such as BH3 and many of Al's, dimerise. Formulas show which atoms are joined, and no multiple bonds.", "method": {"program": "PySCF 2.15.1, in Gaussian basis sets with density fitting. Elements beyond Kr have scalar-relativistic core potentials, and lighter ones no relativity.", "search": "The learned potential OrbMol-v2 searched each molecule's shapes, conformers and spins. It sought the path from random guesses with the bonds half made, and by drawing the free molecules together, and followed each saddle down on both sides. Isomers of one complex are taken to interconvert freely.", "structures": "The lowest few forms of each molecule and the lowest path's saddles were relaxed in ωB97X-D3(BJ), in def2-TZVP with def2-SVP on C and H. So were that path's intermediates, and the reactants' complex and the deepest one where the potential binds them by over 34 kJ/mol, in one whole spin. That functional also gave the harmonic vibrations (by finite differences), the dipoles, the Mayer bond orders and the Hirshfeld charges, whose free atoms are spherical, spin-restricted Hartree–Fock ones.", "energies": "Single points on those structures in def2-TZVPD, with no counterpoise correction. ωB97M-V is the main method, and each molecule has the spin that is lowest in it. Open shells are unrestricted, and so is a singlet saddle, pair's complex or molecule with a partly filled d shell, where ωB97X-D3(BJ) finds that lower. Those states were tested for stability only in that functional, from which the others start. The d⁰ molecules of Cr, Ru and Os were tested too, unless a doubt says otherwise, but are taken as open shells only where all four functionals prefer that by 8 kJ/mol or more, since exact exchange favours it. Other singlet molecules are restricted and untested. r²SCAN has no exact exchange, and usually puts barriers too low. Spin–orbit coupling is left out, but for the levels of free O, OH and halogen atoms, which are from separate first-order PBE0 runs in our DFT code.", "thermal_terms": "Ideal gases at 1 bar, of rigid rotors with unscaled harmonic vibrations, each in one conformer. The entropy of modes under about 100 cm⁻¹ is damped by Grimme's formula. All the methods share these terms.", "rates": "Transition-state theory from the free reactants over each saddle, with Eckart's tunnelling. That is in series with their meeting, as hard spheres 5 Å across, and with the products' parting, by detailed balance with such a meeting (or for a single product, with its falling apart at kT/h). They're forward rates, in the limit of high pressure, with any complex in a steady state. An error of 10 kJ/mol changes one eightfold at 300 °C. The shared entropies' error can be tenfold too, and isn't in the spread."}, "known_errors": ["Against measurements on small molecules, ωB97M-V missed three of our five marks. Its reaction enthalpies are off by 7 kJ/mol on average (8%) in 27 cases with no transition metal, which passed, and by 20 (24%) in 14 with one, which missed. Its 16 rates of abstraction are off threefold on average, which passed. Its 12 other rates are off twentyfold, and their changes between like cases by 106%, which missed. The worst are its only two of transition metals: Ti(NMe2)4 with NH3 is ten million times too slow, for no known reason, and Fe(CO)4 with H2, which changes spin, 20,000 times too fast. Its 20 activation energies are off by 7 kJ/mol (42%), which missed. In that order CCSD(T), which lacks that Ti case, is off by 6%, 16%, elevenfold, eightfold and 21%. Four more cases have no calculated rate. Nearly all the rates are of silanes and germanes, and none is of Mo, W, Ru, Rh or Ir, nor of an exchange between centres, a silylation, an addition to an oxo or a transfer of O.", "In 47 random cases with a rate, most of them small, a separate search from other random starts gave one over ten times higher in 1 (2%), by 300,000 times, and over ten times lower in 2.", "DFT refines only the potential's lowest saddle for a stage, unless that fails. "], "molecules": {"Mo(EtCp)2": {"spin": "triplet", "other_spins_over_it_kJ_mol": {"singlet, as one determinant that mixes spins (⟨S²⟩ is 0.99 in ωB97M-V), so the pure spin's gap can be twice this": {"ωB97M-V": 29.4, "PW6B95-D3(BJ)": 28.2, "PBE0-D3(BJ)": 30.3, "r²SCAN-D4": 33.1}}, "charges_e": ["Mo +0.36"], "dipole_D": 1.06, "symmetry_number": 2}, "Si2H6": {"spin": "singlet", "reacting_bonds": ["Si–Si 2.33 Å, order 0.95"], "charges_e": ["Si +0.20"], "dipole_D": 0.0, "symmetry_number": 6}, "Mo(EtCp)2(SiH3)2": {"spin": "singlet", "reacting_bonds": ["Mo–Si 2.49 Å, order 0.90", "Mo–Si 2.49 Å, order 0.88"], "charges_e": ["Mo +0.29"], "dipole_D": 5.63, "symmetry_number": 1}}, "the_parted_bond_in_the_product": "Si–Si 3.05 Å, order 0.06", "reaction_enthalpy_at_298_K_kJ_mol": {"ωB97M-V": -179.9, "PW6B95-D3(BJ)": -197.7, "PBE0-D3(BJ)": -182.9, "r²SCAN-D4": -169.3, "range": "28.4 kJ/mol, 16% of their mean size", "signs": "agree"}, "of_which_zero_point_kJ_mol": 19.6, "reaction_entropy_at_298_K_J_mol_K": -209.1, "ωB97M-V_reaction_free_energy_at_1_bar_kJ_mol": {"100 °C": -102.0, "200 °C": -81.3, "300 °C": -60.7, "400 °C": -40.2}, "paths": [{"whole_spin": "singlet", "tries": 312, "path": "None was found, which doesn't show that the reaction is slow."}, {"whole_spin": "triplet", "tries": 224, "path": "The lowest found. A lower one may exist.", "stages": [{"saddle_between": "the reactants' complex and the product, by descents in DFT", "imaginary_mode_cm-1": "112i", "enthalpy_over_the_free_reactants_at_298_K_kJ_mol": {"ωB97M-V": 42.6, "PW6B95-D3(BJ)": 20.9, "PBE0-D3(BJ)": 30.3, "r²SCAN-D4": 31.8, "range": "21.7 kJ/mol, 69% of their mean size", "signs": "agree"}, "of_which_zero_point_kJ_mol": 7.3, "entropy_at_298_K_J_mol_K": -181.8, "parting": ["Si–Si 2.40 Å, order 0.77"], "forming": ["Mo–Si 3.13 Å, order 0.23", "Mo–Si 2.72 Å, order 0.46"], "charge_on_the_first_reactants_atoms_e": 0.26, "spin_on_them": 1.65, "structure_Å": "Mo 0.00 0.00 0.00; C -3.57 1.24 0.90; H -2.91 1.76 0.18; H -3.33 1.62 1.91; H -4.61 1.52 0.68; C -3.38 -0.27 0.82; H -3.69 -0.63 -0.18; H -4.06 -0.77 1.54; C -1.98 -0.74 1.09; C -1.06 -0.17 2.02; H -1.24 0.71 2.63; C 0.13 -0.96 2.01; H 1.00 -0.80 2.64; C -0.03 -2.02 1.07; H 0.66 -2.84 0.89; C -1.34 -1.87 0.50; H -1.81 -2.54 -0.22; C 3.20 2.87 1.86; H 4.00 2.75 1.10; H 2.67 3.80 1.64; H 3.68 2.97 2.85; C 2.25 1.67 1.83; H 1.47 1.79 2.61; H 2.80 0.75 2.08; C 1.59 1.51 0.49; C 0.43 2.23 0.03; H -0.17 2.92 0.62; C 0.24 1.92 -1.35; H -0.56 2.29 -1.99; C 1.27 1.02 -1.75; H 1.40 0.61 -2.75; C 2.09 0.75 -0.62; H 2.97 0.11 -0.60; Si 0.70 -2.21 -2.10; H 0.72 -2.63 -3.55; H 0.37 -3.44 -1.35; H 2.11 -1.84 -1.82; Si -1.20 -0.77 -2.32; H -2.13 0.22 -1.67; H -2.14 -1.90 -2.62; H -0.87 -0.10 -3.61"}], "lowest_complexes_found": [{"what": "the reactants' complex", "enthalpy_over_the_free_reactants_at_298_K_kJ_mol": {"ωB97M-V": -12.1, "PW6B95-D3(BJ)": -18.1, "PBE0-D3(BJ)": -11.6, "r²SCAN-D4": -6.7, "range": "11.4 kJ/mol, 94% of their mean size", "signs": "agree"}, "entropy_at_298_K_J_mol_K": -142.7, "parting": ["Si–Si 2.33 Å, order 0.94"], "forming": ["Mo–Si 4.32 Å, order 0.00", "Mo–Si 4.38 Å, order 0.00"], "charge_on_the_first_reactants_atoms_e": 0.03, "spin_on_them": 1.98}]}], "rates": {"whole_spin": "triplet", "caution": "The singlet path has no rate, and may lie lower, so the real rate may be far higher than the one given.", "°C": [100, 200, 300, 400], "log10_rate_constant_cm3_per_molecule_and_s": {"ωB97M-V": [-21.9, -20.5, -19.5, -18.8], "PW6B95-D3(BJ)": [-18.8, -18.1, -17.5, -17.1], "PBE0-D3(BJ)": [-20.2, -19.1, -18.4, -17.8], "r²SCAN-D4": [-20.4, -19.3, -18.5, -18.0], "range": [3.1, 2.4, 2.0, 1.7]}, "ωB97M-V_log10_chance_per_collision": [-12.4, -11.0, -10.1, -9.4], "ωB97M-V_limited_at_300_°C_by": "a saddle", "ωB97M-V_tunnelling_factor_at_the_highest_saddle": [1.0, 1.0, 1.0, 1.0]}, "doubts": ["A single product has to lose its energy in collisions, so at a reactor's low pressure the rate can be far lower, or the product may fall apart in another way.", "The singlet path has no rate, and may lie lower, so the real rate may be far higher than the one given.", "Some of these results are doubtful; see the notes after them."], "notes_on_the_results": {"doubts": ["The rate is the triplet path's, which the products in their lowest spins can reach only by a change of spin. That crossing wasn't calculated, and can make it far slower, unless they can first form in that spin at little cost."]}, "run_times": ["search over shapes, conformers and spins, with the learned potential OrbMol-v2, 2 runs (33 to 41 atoms): 263 to 707 s each on 16 vCPUs (AMD EPYC, Intel Xeon).", "ωB97X-D3(BJ) relaxations and vibrations, and single points in four functionals, in PySCF (33 atoms): 12,511 s on 16 vCPUs (AMD EPYC).", "search over shapes, conformers and spins, with the learned potential OrbMol-v2 (8 atoms): 16 s on 4 vCPUs (Intel Xeon).", "ωB97X-D3(BJ) relaxations and vibrations, and single points in four functionals, in PySCF (8 atoms): 60 s on 4 vCPUs (AMD EPYC).", "ωB97X-D3(BJ) relaxations and vibrations, and single points in four functionals, in PySCF (41 atoms): 14,403 s on 32 vCPUs (AMD EPYC).", "search for a reaction's path, with the learned potential OrbMol-v2, 4 runs (41 atoms): 4,767 to 5,631 s each on 16 vCPUs (AMD EPYC).", "ωB97X-D3(BJ) saddle search and vibrations, and single points in four functionals, in PySCF (41 atoms): 41,561 s on 32 vCPUs (AMD EPYC).", "ωB97X-D3(BJ) relaxation of a complex, its vibrations, and single points in four functionals, in PySCF (41 atoms): 14,698 s on 32 vCPUs (AMD EPYC)."]}